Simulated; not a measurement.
{"series": "Local modes of C_O–Ga_Al in α-Al₂O₃, by charge", "what_changes": "the charge", "about": "These values are gathered from the members' own records, and the series may have further members that aren't given here. A pair of members is compared in the methods that have both. The methods disagree on it if two put it in opposite orders, each by more than any stated margin, and it's otherwise too close to tell if one is within that margin. Signs are counted likewise. A percentage is null where the mean size is within the margin. Agreement between methods doesn't show that they're right.", "quantities": [{"quantity": "the harmonic wavenumber of the highest local vibrational mode of the defect's light atoms and their neighbours, in cm⁻¹", "methods_and_checks": ["Plane-wave PAW DFT in VASP, by finite displacements, in cells of 64 to 224 sites. Each method relaxes the defect itself, on one fixed lattice. A mode counts as local only outside the host's phonon bands, so a defect with none may still vibrate faster than one whose mode lies in a gap between them. Another method's value is for the mode that is highest in r²SCAN, though it may not be that method's own highest. It's r²SCAN's value times their ratio, which may be from a smaller cell or fewer k-points. A small v is a vacancy. For modes of heavier atoms, r²SCAN passed a check against 45 measured lines in semiconductors, with none in an oxide. It found no mode for one. Its harmonic values of the rest were 2.0% off on average and 9% at worst, and its changes between defects in one host were 8% off, with the right sign in 269 of the 270 that were over 3%. HSE06 was about 2% off, and PBEsol and RPBE 3 to 4% too low."], "members": [{"member": "-2", "note": "In r²SCAN it lies 15% above the host's phonon bands. The light atom with the largest share is C (83%), which is nearest to Ga at 1.86 Å and Al at 1.88 Å. Its form may be metastable in r²SCAN.", "r²SCAN": 1009.0, "HSE06": 1004.0, "PBEsol": 990.0, "RPBE": 1001.0}, {"member": "-1", "note": "In r²SCAN it lies 12% above the host's phonon bands. The light atom with the largest share is C (82%), which is nearest to Ga at 1.85 Å and Al at 1.88 Å.", "r²SCAN": 979.0, "HSE06": 974.0, "PBEsol": 962.0, "RPBE": 974.0}, {"member": "0", "note": "In r²SCAN it lies 4% above the host's phonon bands, but so near them that the longest longitudinal optical waves, which the cell lacks, may reach it. The light atom with the largest share is C (75%), which is nearest to Ga at 1.89 Å and Al at 1.93 Å.", "r²SCAN": 912.0, "HSE06": 907.0, "PBEsol": 897.0, "RPBE": 909.0}, {"member": "+2", "note": "In r²SCAN it lies 7% above the host's phonon bands. The light atom with the largest share is C (72%), which is nearest to O at 1.52 Å and O at 1.56 Å.", "r²SCAN": 936.0, "HSE06": 973.0, "PBEsol": 929.0, "RPBE": 925.0}, {"member": "+3", "note": "In r²SCAN it lies 21% above the host's phonon bands. The light atom with the largest share is C (65%), which is nearest to O at 1.41 Å and O at 1.43 Å.", "r²SCAN": 1059.0, "HSE06": 1115.0, "PBEsol": 1048.0, "RPBE": 1034.0}], "agreement": {"margin": 10.0, "all methods": {"on_each_member's_sign": {"agree": 5, "disagree": 0}, "on_each_pair's_order": {"agree": 9, "disagree": 0, "too_close_to_tell": 1}}, "HSE06 against r²SCAN": {"on_each_member's_sign": {"agree": 5, "disagree": 0}, "on_each_pair's_order": {"agree": 9, "disagree": 0, "too_close_to_tell": 1}, "mean_difference": 15.6, "mean_absolute_difference_as_percent_of_the_mean_size": 2.2, "mean_absolute_difference_in_changes_between_members_as_percent_of_their_mean_size": 44.7}, "PBEsol against r²SCAN": {"on_each_member's_sign": {"agree": 5, "disagree": 0}, "on_each_pair's_order": {"agree": 10, "disagree": 0}, "mean_difference": -13.8, "mean_absolute_difference_as_percent_of_the_mean_size": 1.4, "mean_absolute_difference_in_changes_between_members_as_percent_of_their_mean_size": 8.2}, "RPBE against r²SCAN": {"on_each_member's_sign": {"agree": 5, "disagree": 0}, "on_each_pair's_order": {"agree": 10, "disagree": 0}, "mean_difference": -10.4, "mean_absolute_difference_as_percent_of_the_mean_size": 1.1, "mean_absolute_difference_in_changes_between_members_as_percent_of_their_mean_size": 13.6}}}]}